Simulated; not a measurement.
{"property": "migration barrier, by several methods", "host": "RbI", "host_structure": "rock-salt", "defect": "vacancy of I", "charge": 1, "unpaired_electrons": 0, "definition": "One hop of an atom of I into the fully charged vacancy, over the shortest distance between two sites of that element (in r²SCAN's perfect crystal, 5.23 Å), counted from the lower of its two ends. It had one elastic band, and no other path or form was sought, so it needn't be the barrier to long-range diffusion. That charge needn't be the stable one.", "in_every_method": "The structures are r²SCAN's, in fixed supercells on the host's r²SCAN lattice, and the other methods' values are at those. A method shares the doubts of those that it builds on. There is no zero-point, thermal or spin–orbit term, and the two functionals have no added dispersion term. The supercells have no spin polarisation. A charged cell has a uniform background, and no correction, which would nearly cancel in a barrier.", "check_against_measurements": "The measured barriers were in cubic halides, LiH, MgO and SrTiO₃, and all but one were under 1 eV, so they say little of other oxides, nitrides or higher charges, whose errors may be several times as large.", "methods": [{"method": "r²SCAN", "program": "dft", "how": "Plane-wave PAW DFT at 520 eV, in 216 sites. The structures were relaxed with Γ alone, and the value is from single points with one mean-value k-point.", "known_error": "It missed 18 measured barriers of vacancies in simple salts and oxides by 0.10 eV on average (at worst 0.34 too low).", "barrier_eV": 0.62, "energies_of_the_band's_images_as_relaxed_eV": [0.0, 0.1, 0.43, 0.62, 0.43, 0.1, 0.0]}, {"method": "HSE06", "program": "dft", "how": "r²SCAN's value, plus the change from r²SCAN to HSE06 in self-consistent single points, in 64 sites at 520 eV with one mean-value k-point.", "known_error": "It missed 18 measured barriers of vacancies in simple salts and oxides by 0.12 eV on average (at worst 0.38 too low).", "barrier_eV": 0.59}, {"method": "RPA+ on r²SCAN's orbitals", "program": "dft", "how": "r²SCAN's value, plus the change from r²SCAN to exact exchange with random-phase correlation and a local short-range correction, evaluated once on r²SCAN's orbitals. That is for the whole cell of 64 sites at 500 eV, without the cores' correlation, at the one k-point (½, ½, 0).", "known_error": "It missed 18 measured barriers of vacancies in simple salts and oxides by 0.09 eV on average (at worst 0.33 too low). Another k-point moved its change by up to 0.24 eV in a test with a small gap, and by 0.03 or less in four others.", "barrier_eV": 0.67, "each_run_with_its_scf": ["22.3 minutes on 32 vCPUs, with 21 GiB", "23.9 minutes on 32 vCPUs, with 21 GiB"]}, {"method": "RPA+ on HSE06's orbitals", "program": "dft", "how": "HSE06's value, plus the change from HSE06 to exact exchange with random-phase correlation and a local short-range correction, evaluated once on HSE06's orbitals. That is for the whole cell of 64 sites at 500 eV, without the cores' correlation, at the one k-point (½, ½, 0).", "known_error": "It missed 18 measured barriers of vacancies in simple salts and oxides by 0.09 eV on average (at worst 0.34 too low). Other k-points moved its change by up to 0.05 eV in five hops in Si and Ge.", "barrier_eV": 0.66, "each_run_with_its_scf": ["33.5 minutes on 32 vCPUs, with 31 GiB", "28.9 minutes on 32 vCPUs, with 31 GiB"]}, {"method": "CCSD(T) embedded in RPA+", "program": "dft", "how": "The value in RPA+ on HSE06's orbitals, plus the change when coupled cluster with singles, doubles and perturbative triples replaces it for 64 electrons on and around 1 I and 7 Rb, in the same cell and at the same k-point. It keeps about 8 to 11 virtual natural orbitals for each occupied one, with an MP2 correction for more. The rest of the crystal stays in RPA+.", "known_error": "It missed 18 measured barriers of vacancies in simple salts and oxides by 0.09 eV on average (at worst 0.34 too low). A larger region or more virtual orbitals moved it by up to 0.03 eV in five simple closed-shell hops.", "barrier_eV": 0.66, "each_run_with_its_scf_and_rpa": ["42.0 minutes on 60 vCPUs, with 84 GiB", "89.4 minutes on 60 vCPUs, with 84 GiB"]}], "warnings_in_those_runs": {"datasets_by_core": "the datasets of I don't use the default core.", "correlation_precision": "With these settings, the correlated method runs partly below double precision."}, "structures": {"about": "r²SCAN's places in the smaller cell, in Å, of the atoms near the change, at the minimum and then at the saddle, where like atoms are paired by nearness. A star marks CCSD(T)'s region.", "unit_cell_ang": [[7.4, 0.0, 0.0], [0.0, 7.4, 0.0], [0.0, 0.0, 7.4]], "supercell_ang": [[14.8, 0.0, 0.0], [0.0, 14.8, 0.0], [0.0, 0.0, 14.8]], "atoms": ["I* 0.00 0.00 0.00 → -1.79 0.31 1.79", "Rb* -3.64 0.00 -0.25 → -4.16 0.02 -0.58", "Rb* 0.25 0.00 3.64 → 0.58 0.02 4.16", "Rb* 0.07 -3.71 -0.07 → -0.11 -3.78 0.11", "Rb* 0.07 3.71 -0.07 → -0.17 3.65 0.17", "Rb* 0.08 0.00 -3.76 → -0.02 0.00 -3.69", "Rb* 3.76 0.00 -0.08 → 3.69 0.00 0.02", "Rb* -3.64 3.89 3.64 → -3.41 3.65 3.41"]}, "run_times": ["r²SCAN relaxation of the crystal, in the DFT code (8 atoms): 12 s on 16 vCPUs (AMD EPYC).", "r²SCAN relaxation, in the DFT code, 4 runs (63 to 215 atoms): 35 to 210 s each on 16 vCPUs (AMD EPYC).", "r²SCAN elastic band, in the DFT code, 2 runs (63 to 215 atoms): 115 to 595 s each on 32 vCPUs (AMD EPYC).", "r²SCAN single point, in the DFT code, 4 runs (63 to 215 atoms): 18 to 258 s each on 16 vCPUs (AMD EPYC).", "HSE06 single point, in the DFT code, 2 runs (63 atoms): 131 to 156 s each on 16 vCPUs (AMD EPYC).", "RPA+ single point on r²SCAN's orbitals, in the DFT code, 2 runs (63 atoms): 1,339 to 1,433 s each on 32 vCPUs (AMD EPYC).", "RPA+ single point on HSE06's orbitals, in the DFT code, 2 runs (63 atoms): 1,737 to 2,010 s each on 32 vCPUs (AMD EPYC).", "CCSD(T) within RPA+ single point on HSE06's orbitals, in the DFT code, 2 runs (63 atoms): 2,520 to 5,368 s each on 60 vCPUs (AMD EPYC, Intel Xeon)."]}